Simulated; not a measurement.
{"formula": "SrTi3Bi4", "space_group": "Fmmm", "property": "Bader charges", "method": {"name": "r²SCAN+rVV10, with Bader's analysis of the density", "program": "our DFT code", "known_error": "In our tests on over 100 crystals, our DFT code's and VASP's mean charges of an element differed by 0.01 e in the median, and by about 0.3 e at most, in perchlorates, where our DFT code's match a calculation with all the electrons."}, "notes": ["Sites are numbered by element in the order of the structure's list, and are given only where an element's atoms differ by 0.05 e or more.", "A Bader charge is not an oxidation state: in a salt it's usually smaller, and in an alloy it also counts how the atoms share the space.", "Our own script averages the atoms' charges, and gives any maximum of the density on a bond between two like atoms of a non-metal or metalloid to those atoms.", "Electrons between the atoms, as in an electride, count as an atom's unless the density has a maximum there.", "The values leave out spin–orbit coupling."], "values": {"mean_charges_e": {"Sr": 1.34, "Ti": 0.95, "Bi": -1.05}, "charges_of_unlike_sites_e": {"Bi1": -0.93, "Bi2": -1.0, "Bi3": -1.13}, "mean_basin_volumes_Å3": {"Sr": 20.2, "Ti": 13.3, "Bi": 34.8}}, "structure": {"cell": {"a": 5.981, "b": 10.382, "c": 25.705}, "sites": [["Sr", "8i", 0, 0, 0.1962], ["Ti", "8i", 0, 0, 0.4113], ["Ti", "16j", 0.25, 0.25, 0.0907], ["Bi", "8h", 0, 0.3311, 0], ["Bi", "8i", 0, 0, 0.0662], ["Bi", "16m", 0, 0.1629, 0.3202]], "relaxed_in": "r²SCAN+rVV10", "starting_structure": "a guess, made by putting other elements into another crystal's structure, and relaxing or resizing it with learned potentials"}, "ground_state": {"method": "r²SCAN+rVV10", "program": "our DFT code", "energy_above_hull_meV_per_atom": 0, "magnetic_order": "none"}, "run_times": {"this_property": ["Our DFT code, r²SCAN+rVV10 single point with Bader charges (16 atoms, 240 k-points): 34 s on 16 vCPUs (Intel Xeon)."]}}